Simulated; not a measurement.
{"formula": "Y3Rh9Ga3Si2", "space_group": "P-62m", "property": "Bader charges", "method": {"name": "r²SCAN, with Bader's analysis of the density", "program": "our DFT code", "known_error": "In our tests on over 100 crystals, our DFT code's and VASP's mean charges of an element differed by 0.01 e in the median, and by about 0.3 e at most, in perchlorates, where our DFT code's match a calculation with all the electrons."}, "notes": ["Sites are numbered by element in the order of the structure's list, and are given only where an element's atoms differ by 0.05 e or more.", "A Bader charge is not an oxidation state: in a salt it's usually smaller, and in an alloy it also counts how the atoms share the space.", "Our own script averages the atoms' charges, and gives any maximum of the density on a bond between two like atoms of a non-metal or metalloid to those atoms.", "Electrons between the atoms, as in an electride, count as an atom's unless the density has a maximum there."], "structure": {"cell": {"a": 9.693, "c": 3.281}, "sites": [["Y", "3f", 0.3965, 0, 0], ["Rh", "3g", 0.1623, 0, 0.5], ["Rh", "6k", 0.178, 0.7028, 0.5], ["Ga", "3f", 0.7663, 0, 0], ["Si", "2c", "1/3", "2/3", 0]], "relaxed_in": "r²SCAN", "starting_structure": "a guess, made by putting other elements into another crystal's structure, and relaxing or resizing it with learned potentials"}, "values": {"mean_charges_e": {"Y": 1.7, "Rh": -0.89, "Ga": 0.41, "Si": 0.82}, "charges_of_unlike_sites_e": {"Rh1": -0.71, "Rh2": -0.97}, "mean_basin_volumes_Å3": {"Y": 13.6, "Rh": 18.6, "Ga": 12.8, "Si": 10.0}}, "ground_state": {"method": "r²SCAN", "program": "our DFT code", "energy_above_hull_meV_per_atom": 0, "magnetic_order": "none"}, "run_times": {"this_property": ["Our DFT code, r²SCAN single point with Bader charges (17 atoms, 375 k-points): 80 s on 4 vCPUs (AMD EPYC)."]}}